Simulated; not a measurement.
{"property": "nucleation of a metal on a surface: a small cluster, flat against heaped", "metal": "Sn", "atoms": 2, "substrate": "bare β-Mo₂N(001)", "series": ["Sn clusters on bare β-Mo₂N(001), by the number of atoms", "Clusters of 2 atoms on bare β-Mo₂N(001), by the metal", "Clusters of 2 Sn atoms, by the substrate"], "slab": "The slab was cut from the bulk crystal, with 4 atomic layers. The lowest 2 are held at the bulk's places. Its cell has 96 atoms. In r²SCAN+rVV10 this slab is slightly lower with weak magnetic moments, which may be an artefact of the functional.", "method": "Plane-wave PAW DFT, with a dipole correction, a 3×3 k-mesh and 0.15 eV of Gaussian smearing, from which the energies are extrapolated to none. PBEsol (cutoff 510 eV) chose the structures. r²SCAN+rVV10 (510 eV) and RPBE (510 eV) relaxed those again wherever they give a value, with no wider search. All are on r²SCAN+rVV10's lattice. In the DFT code each final energy had a search for lower electronic states with collinear spins, which doesn't try every magnetic order. There is no spin–orbit, zero-point or thermal term, and no vibrations were calculated. The free atom is in each method's lowest state, which needn't be the real atom's.", "search": "The learned potentials PET-MAD-S v1.6.0 and PET-OMat-S v1.0.0 (with D3) and a third one relaxed 350 random, grown and altered starts, and any that split or came within 4.3 Å of its periodic image was dropped. PBEsol at 450 eV on a 2×2 k-mesh shifted off Γ began to relax 8 of their low structures, and went on with 5, of which 2 had the full settings. A potential also chose some of the relaxations' steps, but every structure here ends on DFT's own forces (at most 0.06 eV/Å, or 0.08 in the other relaxed methods).", "definitions": "A cluster is heaped if an atom sits on top of others, or stands over 1.2 Å above one and clearly further from the slab, so an upright one counts. Any other is called flat, and can be tilted, puckered or even three-dimensional. Either may be a saddle. One under which a bond of the slab has parted counts apart, as reacted. Reactions, alloying and defects weren't searched for. But for their difference, the energies are of the lower of flat and heaped, and a positive binding is a gain.", "known_errors": "This method missed our own marks against measurements. In r²SCAN+rVV10, dimers' binding on metals had a median error of 47% (0.09 eV; always guessing the measured median gives 34%), too strong in 6 of 14, with the right sign in 10 of 11 changes over 0.1 eV. Lone atoms' binding, nearly all on metals, had a median error of 26% (0.53 eV; always guessing the measured median gives 15%), too strong in 21 of 26, with the right sign in 48 of 62 changes over 0.1 eV. Whether the flat cluster of six is the lower gave the observed wetting in 50 of 59 pairs, and wrongly said 'wets' in 9 and 'does not wet' in 0, while guessing that metals alone are wetted gets 50. No nitride, silica or passivated face was among these. A search of twice the effort from another seed, on 25 random pairs of this sort, ended over 0.1 eV lower for 8 of 129 structures and as much higher for 1 (by at most 1.2 eV, or 11% of that one's binding against free atoms). It found 6 forms that the first hadn't, and missed 3. With a denser mesh (and a metal one layer thicker) or a wider sheet, the binding per atom of 12 clusters of four against free atoms moved by at most 0.09 eV (2%). Heaped less flat moved by at most 0.11 eV (10% of its mean size), but for one case whose new search missed the lowest heap, by 2.0 eV.", "doubts": ["Some of these results are doubtful; see the notes after them."], "energies_eV": {"binding per atom, against lone adatoms": {"PBEsol": -0.33, "r²SCAN+rVV10": -0.32, "RPBE": -0.26}, "binding of the last atom, against a lone adatom": {"PBEsol": -0.66, "r²SCAN+rVV10": -0.63, "RPBE": -0.53}, "binding per atom, against free atoms": {"PBEsol": 4.28, "r²SCAN+rVV10": 4.19, "RPBE": 3.25}}, "agreement_on_the_sign": {"binding per atom, against lone adatoms": "all 3 methods agree"}, "forms_not_found": {"heaped": "Of the heaped structures that PBEsol followed, 1 became flat."}, "structures_in_PBEsol": {"surface_cell_ang": [[12.01, 0.0], [0.0, 12.01]], "flat": {"shape": "a line", "raised_atoms": 0, "distances_between_neighbours_ang": [3.06], "each_atom's_nearest_in_the_slab_ang": ["Mo 2.84, Mo 2.86, Mo 2.89, Mo 2.91", "N 2.25"], "heights_over_the_clean_slab's_highest_atom_but_H_ang": [1.68, 1.92], "largest_move_of_a_slab_atom_but_H_ang": 0.33, "bader_charge_e": 0.06, "atoms'_Hirshfeld_moments_muB": [0.0, 0.0], "moment_of_the_cell_muB": 0.0, "work_function_eV": 4.08, "binding_within_the_cluster_lifted_off_and_frozen_eV": 2.61, "binding_of_that_frozen_cluster_to_the_slab_eV": 5.96, "distance_to_its_periodic_image_ang": 9.0, "atoms_from_its_middle_ang": ["Sn -1.52 0.01 -0.12", "Sn 1.52 -0.01 0.12"], "nearest_slab_atoms_ang": ["N 1.46 -0.01 -2.12", "Mo -3.01 1.48 -2.06", "Mo -0.13 -1.59 -2.04", "Mo -0.08 1.49 -2.15", "Mo -3.03 -1.47 -2.11", "Mo 3.01 1.57 -2.05", "Mo 2.94 -1.53 -2.16"]}}, "lone_adatom": {"binding_against_the_free_atom_eV": {"PBEsol": 4.62, "r²SCAN+rVV10": 4.5, "RPBE": 3.52}, "in_PBEsol": {"each_atom's_nearest_in_the_slab_ang": ["Mo 2.81, Mo 2.81, Mo 2.83, Mo 2.83"], "heights_over_the_clean_slab's_highest_atom_but_H_ang": [1.59], "largest_move_of_a_slab_atom_but_H_ang": 0.08, "bader_charge_e": -0.14, "atoms'_Hirshfeld_moments_muB": [0.0], "moment_of_the_cell_muB": 0.0, "work_function_eV": 4.14}}, "free_atom's_unpaired_electrons": {"PBEsol": 2.0, "r²SCAN+rVV10": 2.0, "RPBE": 2.0}, "clean_slab_in_PBEsol": {"work_function_eV": 3.91}, "notes_on_the_results": {"doubts": ["The program questioned the state or energy of the free atom in PBEsol (fractionally_occupied_shell).", "The clean slab is magnetic in r²SCAN+rVV10, which may be an artefact, and the energies there include whatever of that magnetism the metal quenches."]}, "run_times": ["relaxations with a learned potential, and not DFT, 4 runs (97 to 98 atoms): 2 to 9 s each on one shared H100.", "search for a cluster's structures on the learned potential PET-MAD-S v1.6.0, 2 runs (97 to 98 atoms): 183 to 544 s each on 8 vCPUs (AMD EPYC, Intel Xeon).", "search for a cluster's structures on the learned potential PET-OMat-S v1.0.0, 2 runs (97 to 98 atoms): 185 to 383 s each on 8 vCPUs (AMD EPYC).", "PBEsol points of a first look at a cluster, in the DFT code, 3 runs (97 to 98 atoms): 71 to 93 s each on 8 vCPUs (AMD EPYC, AMD EPYC 9755, Intel Xeon).", "PBEsol points of a first look at a cluster (first steps chosen on PET-MAD-S v1.6.0, corrected to them), in the DFT code, 4 runs (98 atoms): 74 to 178 s each on 8 vCPUs (AMD EPYC, AMD EPYC 9755, Intel Xeon).", "PBEsol points of a first look at a cluster (first steps chosen on PET-OMat-S v1.0.0, corrected to them), in the DFT code, 4 runs (97 to 98 atoms): 99 to 174 s each on 8 vCPUs (AMD EPYC, AMD EPYC 9755, Intel Xeon).", "PBEsol points that relax a cluster (first steps chosen on PET-MAD-S v1.6.0, corrected to them), in the DFT code, 3 runs (98 atoms): 192 to 521 s each on 8 vCPUs (AMD EPYC, Intel Xeon).", "PBEsol points that relax a cluster (first steps chosen on PET-OMat-S v1.0.0, corrected to them), in the DFT code, 2 runs (98 atoms): 337 to 986 s each on 8 vCPUs (AMD EPYC).", "PBEsol points that relax a cluster, with the search for lower states (first steps chosen on PET-OMat-S v1.0.0, corrected to them), in the DFT code, 2 runs (97 to 98 atoms): 364 to 527 s each on 32 vCPUs (AMD EPYC).", "PBEsol points that relax a cluster, with the search for lower states (first steps chosen on PET-MAD-S v1.6.0, corrected to them), in the DFT code (98 atoms): 537 s on 32 vCPUs (AMD EPYC).", "r²SCAN+rVV10 points that relax a cluster, with the search for lower states (first steps chosen on PET-MAD-S v1.6.0, corrected to them), in the DFT code (98 atoms): 895 s on 32 vCPUs (AMD EPYC).", "RPBE points that relax a cluster, with the search for lower states (first steps chosen on PET-MAD-S v1.6.0, corrected to them), in the DFT code (98 atoms): 719 s on 32 vCPUs (Intel Xeon).", "PBEsol single points of a cluster lifted off its slab, with the search for lower states, in the DFT code (2 atoms): 28 s on 8 vCPUs (AMD EPYC).", "r²SCAN+rVV10 relaxation of a clean slab (96 atoms): 4,029 s on 16 vCPUs (AMD EPYC).", "PBEsol relaxation of a clean slab, 2 runs (96 atoms): 168 to 531 s each on 16 vCPUs (AMD EPYC).", "test of whether clusters break a slab's bonds, on the learned potential PET-MAD-S v1.6.0 (100 atoms): 177 s on 4 vCPUs (AMD EPYC).", "test of whether clusters break a slab's bonds, on the learned potential PET-OMat-S v1.0.0 (100 atoms): 76 s on 4 vCPUs (AMD EPYC).", "drawing of a cluster's random starts, 14 runs (97 to 102 atoms): 3 to 4 s each on 4 vCPUs (AMD EPYC, Intel Xeon).", "r²SCAN+rVV10 points that relax a cluster, with the search for lower states (first steps chosen on PET-OMat-S v1.0.0, corrected to them), in the DFT code (97 atoms): 789 s on 32 vCPUs (AMD EPYC).", "RPBE relaxation of a clean slab, 2 runs (96 atoms): 236 to 641 s each on 16 vCPUs (AMD EPYC).", "RPBE points that relax a cluster, with the search for lower states (first steps chosen on PET-OMat-S v1.0.0, corrected to them), in the DFT code (97 atoms): 411 s on 32 vCPUs (AMD EPYC).", "PBEsol single point of a clean slab, with the search for lower states, in the DFT code (96 atoms): 425 s on 16 vCPUs (AMD EPYC).", "PBEsol states of a free atom in the DFT code (1 atoms): 78 s on 8 vCPUs (AMD EPYC).", "r²SCAN+rVV10 single point of a clean slab, with the search for lower states, in the DFT code (96 atoms): 1,066 s on 16 vCPUs (AMD EPYC).", "r²SCAN+rVV10 states of a free atom in the DFT code (1 atoms): 259 s on 8 vCPUs (AMD EPYC).", "RPBE single point of a clean slab, with the search for lower states, in the DFT code (96 atoms): 553 s on 16 vCPUs (AMD EPYC).", "RPBE states of a free atom in the DFT code (1 atoms): 86 s on 8 vCPUs (AMD EPYC)."]}